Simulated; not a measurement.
{"series": "Wet etching by HF₂⁻, with 3 further water molecules: Ge–SiH₃, with H or OH on the centre", "what_changes": "the number of OH groups on the centre", "about": "These values are gathered from the members' own records, and the series may have further members that aren't given here. A pair of members is compared in the methods that have both. The methods disagree on it if two put it in opposite orders, each by more than any stated margin, and it's otherwise too close to tell if one is within that margin. Signs are counted likewise. A percentage is null where the mean size is within the margin. Agreement between methods doesn't show that they're right.", "quantities": [{"quantity": "the free-energy barrier at 25 °C, in kJ/mol, as the largest rise from the separate reactants, their complex or an intermediate", "methods_and_checks": ["Each cluster is a free molecule, whose name gives the bond that breaks after a dash, or as atoms 1 and 2 of its SMILES, and one step's rate isn't a film's etch rate. The functionals' values are def2-TZVPD single points by PySCF 2.15.1, in SMD water unless another continuum is named, on B3LYP-D4's structures, which a learned potential proposed, and with B3LYP-D4's vibrations. Any CCSD(T) is Psi4 1.11's DLPNO, with MP2's correction to the basis limit and ωB97M-V's solvation. The separate reactants are the cluster alone, and the etchant with its waters, each at 1 mol/L but for water, which is pure. Every method's barrier is along the path whose top is the lowest found by ωB97M-V, though it may start from a minimum beside that path, and every method's highest free energy is on that same path, which needn't be the lowest by the other methods. These calculations missed their check against measurements. ωB97M-V's barriers are 13 kJ/mol (17%) off on average for molecules in water, and order 49 of 53 clearly different pairs rightly, but its differences are about as far off as the measured ones are large. Against films' etch rates it's 27 kJ/mol (30%) off for Si, Ge and their compounds, and 44 (54%) too low for metals' oxides. It orders only 24 of 35 clear pairs of films rightly, and wrongly makes nitride faster than silica in dilute HF, and Ge slower than Si in H₂O₂."], "members": [{"member": "GeH₃–SiH₃", "note": "Direct.", "ωB97M-V": 171.7, "PBE0-D3(BJ)": 170.7, "r²SCAN-D4": 165.9, "LC-ωPBE-D3(BJ)": 185.6, "CCSD(T)": 188.5, "ωB97M-V in C-PCM": 170.9}, {"member": "GeH₂(OH)–SiH₃", "note": "Direct.", "ωB97M-V": 154.6, "PBE0-D3(BJ)": 149.6, "r²SCAN-D4": 144.4, "LC-ωPBE-D3(BJ)": 170.9, "CCSD(T)": 172.7, "ωB97M-V in C-PCM": 148.8}, {"member": "GeH(OH)₂–SiH₃", "note": "Direct.", "ωB97M-V": 151.3, "PBE0-D3(BJ)": 148.1, "r²SCAN-D4": 140.5, "LC-ωPBE-D3(BJ)": 172.4, "ωB97M-V in C-PCM": 143.1}, {"member": "Ge(OH)₃–SiH₃", "note": "Associative.", "ωB97M-V": 171.5, "PBE0-D3(BJ)": 154.7, "r²SCAN-D4": 143.8, "LC-ωPBE-D3(BJ)": 178.0, "ωB97M-V in C-PCM": 161.1}], "agreement": {"margin": 4.0, "all methods": {"on_each_member's_sign": {"agree": 4, "disagree": 0}, "on_each_pair's_order": {"agree": 2, "disagree": 0, "too_close_to_tell": 4}}, "PBE0-D3(BJ) against ωB97M-V": {"on_each_member's_sign": {"agree": 4, "disagree": 0}, "on_each_pair's_order": {"agree": 4, "disagree": 0, "too_close_to_tell": 2}, "mean_difference": -6.5, "mean_absolute_difference_as_percent_of_the_mean_size": 4.0, "mean_absolute_difference_in_changes_between_members_as_percent_of_their_mean_size": 63.0}, "r²SCAN-D4 against ωB97M-V": {"on_each_member's_sign": {"agree": 4, "disagree": 0}, "on_each_pair's_order": {"agree": 2, "disagree": 0, "too_close_to_tell": 4}, "mean_difference": -13.6, "mean_absolute_difference_as_percent_of_the_mean_size": 8.4, "mean_absolute_difference_in_changes_between_members_as_percent_of_their_mean_size": 84.9}, "LC-ωPBE-D3(BJ) against ωB97M-V": {"on_each_member's_sign": {"agree": 4, "disagree": 0}, "on_each_pair's_order": {"agree": 4, "disagree": 0, "too_close_to_tell": 2}, "mean_difference": 14.5, "mean_absolute_difference_as_percent_of_the_mean_size": 8.9, "mean_absolute_difference_in_changes_between_members_as_percent_of_their_mean_size": 59.2}, "ωB97M-V in C-PCM against ωB97M-V": {"on_each_member's_sign": {"agree": 4, "disagree": 0}, "on_each_pair's_order": {"agree": 4, "disagree": 0, "too_close_to_tell": 2}, "mean_difference": -6.3, "mean_absolute_difference_as_percent_of_the_mean_size": 3.9, "mean_absolute_difference_in_changes_between_members_as_percent_of_their_mean_size": 39.9}, "CCSD(T) against ωB97M-V": {"on_each_member's_sign": {"agree": 2, "disagree": 0}, "on_each_pair's_order": {"agree": 1, "disagree": 0}, "mean_difference": 17.5, "mean_absolute_difference_as_percent_of_the_mean_size": 10.7, "mean_absolute_difference_in_changes_between_members_as_percent_of_their_mean_size": 7.6}}}, {"quantity": "the path's highest free energy above the separate reactants at 25 °C, in kJ/mol", "methods_and_checks": ["Each cluster is a free molecule, whose name gives the bond that breaks after a dash, or as atoms 1 and 2 of its SMILES, and one step's rate isn't a film's etch rate. The functionals' values are def2-TZVPD single points by PySCF 2.15.1, in SMD water unless another continuum is named, on B3LYP-D4's structures, which a learned potential proposed, and with B3LYP-D4's vibrations. Any CCSD(T) is Psi4 1.11's DLPNO, with MP2's correction to the basis limit and ωB97M-V's solvation. The separate reactants are the cluster alone, and the etchant with its waters, each at 1 mol/L but for water, which is pure. Every method's barrier is along the path whose top is the lowest found by ωB97M-V, though it may start from a minimum beside that path, and every method's highest free energy is on that same path, which needn't be the lowest by the other methods. These calculations missed their check against measurements. ωB97M-V's barriers are 13 kJ/mol (17%) off on average for molecules in water, and order 49 of 53 clearly different pairs rightly, but its differences are about as far off as the measured ones are large. Against films' etch rates it's 27 kJ/mol (30%) off for Si, Ge and their compounds, and 44 (54%) too low for metals' oxides. It orders only 24 of 35 clear pairs of films rightly, and wrongly makes nitride faster than silica in dilute HF, and Ge slower than Si in H₂O₂."], "members": [{"member": "GeH₃–SiH₃", "ωB97M-V": 171.7, "PBE0-D3(BJ)": 170.7, "r²SCAN-D4": 165.9, "LC-ωPBE-D3(BJ)": 185.6, "CCSD(T)": 188.5, "ωB97M-V in C-PCM": 170.9}, {"member": "GeH₂(OH)–SiH₃", "ωB97M-V": 154.6, "PBE0-D3(BJ)": 149.6, "r²SCAN-D4": 144.4, "LC-ωPBE-D3(BJ)": 170.9, "CCSD(T)": 172.7, "ωB97M-V in C-PCM": 148.8}, {"member": "GeH(OH)₂–SiH₃", "ωB97M-V": 151.3, "PBE0-D3(BJ)": 148.1, "r²SCAN-D4": 140.5, "LC-ωPBE-D3(BJ)": 172.4, "ωB97M-V in C-PCM": 143.1}, {"member": "Ge(OH)₃–SiH₃", "ωB97M-V": 171.5, "PBE0-D3(BJ)": 154.7, "r²SCAN-D4": 143.8, "LC-ωPBE-D3(BJ)": 178.0, "ωB97M-V in C-PCM": 161.1}], "agreement": {"margin": 4.0, "all methods": {"on_each_member's_sign": {"agree": 4, "disagree": 0}, "on_each_pair's_order": {"agree": 2, "disagree": 0, "too_close_to_tell": 4}}, "PBE0-D3(BJ) against ωB97M-V": {"on_each_member's_sign": {"agree": 4, "disagree": 0}, "on_each_pair's_order": {"agree": 4, "disagree": 0, "too_close_to_tell": 2}, "mean_difference": -6.5, "mean_absolute_difference_as_percent_of_the_mean_size": 4.0, "mean_absolute_difference_in_changes_between_members_as_percent_of_their_mean_size": 63.0}, "r²SCAN-D4 against ωB97M-V": {"on_each_member's_sign": {"agree": 4, "disagree": 0}, "on_each_pair's_order": {"agree": 2, "disagree": 0, "too_close_to_tell": 4}, "mean_difference": -13.6, "mean_absolute_difference_as_percent_of_the_mean_size": 8.4, "mean_absolute_difference_in_changes_between_members_as_percent_of_their_mean_size": 84.9}, "LC-ωPBE-D3(BJ) against ωB97M-V": {"on_each_member's_sign": {"agree": 4, "disagree": 0}, "on_each_pair's_order": {"agree": 4, "disagree": 0, "too_close_to_tell": 2}, "mean_difference": 14.5, "mean_absolute_difference_as_percent_of_the_mean_size": 8.9, "mean_absolute_difference_in_changes_between_members_as_percent_of_their_mean_size": 59.2}, "ωB97M-V in C-PCM against ωB97M-V": {"on_each_member's_sign": {"agree": 4, "disagree": 0}, "on_each_pair's_order": {"agree": 4, "disagree": 0, "too_close_to_tell": 2}, "mean_difference": -6.3, "mean_absolute_difference_as_percent_of_the_mean_size": 3.9, "mean_absolute_difference_in_changes_between_members_as_percent_of_their_mean_size": 39.9}, "CCSD(T) against ωB97M-V": {"on_each_member's_sign": {"agree": 2, "disagree": 0}, "on_each_pair's_order": {"agree": 1, "disagree": 0}, "mean_difference": 17.5, "mean_absolute_difference_as_percent_of_the_mean_size": 10.7, "mean_absolute_difference_in_changes_between_members_as_percent_of_their_mean_size": 7.6}}}]}